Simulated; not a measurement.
{"property": "energy of slip along a plane", "host": "Si", "host_structure": "diamond-cubic", "slip": "slip by 1/2[1 -1 0] on (1 1 1), in the shuffle set", "condition": "2×10²⁰ free electrons per cm³", "series": ["The slip by 1/2[1 -1 0] on (1 1 1), in the shuffle set in diamond-cubic Si, by free carriers"], "definition": "It's the generalised stacking-fault energy: the excess over the perfect crystal, for each unit of area, as the crystal above a plane slips on that below. Its highest value is the unstable fault energy, and isn't a dislocation's Peierls barrier. On the straight path the atoms and the cell relax only along the normal. Its second half mirrors its first. On the free path they also relax sideways, at right angles to the vector. No atom relaxes along the vector, and the plane keeps its smallest cell, so a lower route may exist. The carriers have a uniform background of opposite charge in place of dopants, in the neutral crystal's lattice. The smearing weakens their binding, and a deep level can draw only on the carriers of this short cell.", "method": "r²SCAN, with plane waves and PAW, in a leaning periodic cell of 14 atoms with no vacuum, and one slip plane in its 22 Å. The learned potential PET-MAD mapped 143 shifts, up to 1.4 Å to either side of the straight path, in the unstrained neutral crystal. Its lowest route gave the free path's starts. The plane waves faded out smoothly about a cutoff of 300 eV, with Gaussian smearing of 0.1 eV, and energies are taken to zero width. It was relaxed on 10×10×1 k-points, and its energy is on 21×21×2. The DFT code's search for lower electronic states ran on each final structure, and included magnetic ones. HSE06, PBEsol and LDA repeated the highest points as single points on r²SCAN's structures, at 300, 300 and 300 eV. The structures were scaled by 0.998 for PBEsol and 0.992 for LDA, which brings the pure host to that functional's own volume. HSE06 took the coarser mesh, and its energies add r²SCAN's change from that to the finer one. There is no spin–orbit coupling, and no vibration or temperature. Neighbours are listed out to 2.88 Å, or to 1.22 times the nearest one's distance if that is more.", "known_errors": "The energy of slip hasn't been checked against measurements. Cells half as long again moved six curves' tops by 0.3% on average. A search on a wider grid, with about four times the points, found no lower unbroken path for any of 20 curves drawn at random. The effect of strain or of carriers hasn't been checked against measurements.", "doubts": ["Some of these results are doubtful; see the notes after them."], "geometry_r2SCAN": {"vector_in_the_printed_cells_ang": [1.925, -3.334, 0.0], "its_length_ang": 3.85, "gap_between_the_atomic_planes_ang": 2.358}, "straight_path": {"highest_energy_mJ_per_m2": {"r2SCAN": 1780, "HSE06": 1845, "PBEsol": 1435, "LDA": 1468}, "agreement": "The methods agree on the sign. They span 410, or 25% of their mean size.", "its_share_of_the_vector": 0.5, "steepest_slope_r2SCAN_GPa": 15.72, "curve_r2SCAN": {"share_of_the_vector": [0.071, 0.143, 0.214, 0.286, 0.357, 0.429, 0.5], "energy_mJ_per_m2": [53.3, 212, 476, 839, 1264, 1628, 1780], "restoring_stress_GPa": [3.88, 7.71, 11.5, 14.82, 15.14, 10.34, 0.0], "expansion_along_the_normal_ang": [0.0, 0.0, -0.01, -0.02, -0.03, -0.03, -0.04], "shortest_distance_across_the_plane_ang": ["Si–Si 2.36", "Si–Si 2.38", "Si–Si 2.42", "Si–Si 2.48", "Si–Si 2.58", "Si–Si 2.72", "Si–Si 2.90"]}, "at_the_highest_point_r2SCAN": {"on_the_coarser_mesh_mJ_per_m2": 1787, "nearest_inequivalent_atoms": [{"element": "Si", "height_ang": -5.08, "neighbours_ang": "4 Si at 2.357", "bader_charge_e": -0.01}, {"element": "Si", "height_ang": -4.3, "neighbours_ang": "3 Si at 2.357, 1 Si at 2.368", "bader_charge_e": -0.02}, {"element": "Si", "height_ang": -1.93, "neighbours_ang": "1 Si at 2.368, 3 Si at 2.379", "bader_charge_e": 0.07}, {"element": "Si", "height_ang": -1.08, "neighbours_ang": "3 Si at 2.379, 2 Si at 2.899", "bader_charge_e": -0.06}], "cell_ang": [[3.85, 0.0, 0.0], [1.925, 3.334, 0.0], [-0.962, -0.556, 21.967]], "atoms_ang": ["Si 0.000 0.000 1.202", "Si 1.925 1.111 1.990", "Si 1.925 1.111 4.349", "Si 3.850 2.223 5.134", "Si 3.850 2.223 7.502", "Si 0.000 0.000 8.349", "Si 2.887 1.667 10.516", "Si 4.812 2.778 11.364", "Si 4.812 2.778 13.732", "Si 0.962 0.556 14.517", "Si 0.962 0.556 16.876", "Si 2.887 1.667 17.664", "Si 2.887 1.667 20.022", "Si 4.812 2.778 20.810"]}}, "free_path": {"highest_energy_mJ_per_m2": {"r2SCAN": 1707, "HSE06": 1771, "PBEsol": 1360, "LDA": 1391}, "agreement": "The methods agree on the sign. They span 411, or 26% of their mean size.", "its_share_of_the_vector": 0.5, "curve_r2SCAN": {"share_of_the_vector": [0.071, 0.143, 0.214, 0.286, 0.357, 0.429, 0.5, 0.571, 0.643, 0.714, 0.786, 0.857, 0.929], "energy_mJ_per_m2": [53.2, 211, 471, 827, 1234, 1570, 1707, 1570, 1234, 827, 471, 211, 53.2], "restoring_stress_GPa": [3.86, 7.61, 11.31, 14.43, 14.18, 9.44, 0.0, -9.44, -14.18, -14.43, -11.32, -7.61, -3.86], "expansion_along_the_normal_ang": [0.01, 0.0, -0.01, -0.03, -0.04, -0.05, -0.06, -0.05, -0.04, -0.03, -0.01, 0.0, 0.01], "move_to_the_side_ang": [-0.03, -0.07, -0.12, -0.18, -0.29, -0.41, -0.47, -0.41, -0.29, -0.18, -0.12, -0.07, -0.03], "shortest_distance_across_the_plane_ang": ["Si–Si 2.36", "Si–Si 2.38", "Si–Si 2.42", "Si–Si 2.48", "Si–Si 2.57", "Si–Si 2.70", "Si–Si 2.89", "Si–Si 2.70", "Si–Si 2.57", "Si–Si 2.48", "Si–Si 2.42", "Si–Si 2.38", "Si–Si 2.36"]}, "at_the_highest_point_r2SCAN": {"on_the_coarser_mesh_mJ_per_m2": 1713, "nearest_inequivalent_atoms": [{"element": "Si", "height_ang": -5.07, "neighbours_ang": "4 Si at 2.358", "bader_charge_e": -0.01}, {"element": "Si", "height_ang": -4.29, "neighbours_ang": "3 Si at 2.358, 1 Si at 2.366", "bader_charge_e": -0.01}, {"element": "Si", "height_ang": -1.92, "neighbours_ang": "1 Si at 2.352, 1 Si at 2.366, 2 Si at 2.395", "bader_charge_e": 0.07}, {"element": "Si", "height_ang": -1.07, "neighbours_ang": "1 Si at 2.352, 2 Si at 2.395", "bader_charge_e": -0.06}], "cell_ang": [[3.85, 0.0, 0.0], [1.925, 3.334, 0.0], [-1.373, -0.793, 21.947]], "atoms_ang": ["Si 0.097 0.056 1.210", "Si 2.021 1.167 1.999", "Si 2.034 1.174 4.358", "Si 3.958 2.285 5.145", "Si 3.842 2.218 7.507", "Si -0.034 -0.020 8.360", "Si 2.710 1.564 10.503", "Si 4.608 2.660 11.356", "Si 4.492 2.594 13.718", "Si 0.642 0.370 14.505", "Si 0.654 0.377 16.864", "Si 2.578 1.488 17.652", "Si 2.576 1.487 20.010", "Si 4.501 2.598 20.799"]}}, "perfect_crystal_r2SCAN": {"space_group": "Fd-3m (227)", "unstrained_cell_to_which_the_indices_refer": {"a_ang": 5.444, "b_ang": 5.444, "c_ang": 5.444, "alpha": 90.0, "beta": 90.0, "gamma": 90.0}, "bulk_modulus_at_fixed_shape_and_sites_GPa": 97, "unstrained_gap_eV": 0.77, "atoms": [{"element": "Si", "neighbours_ang": "4 Si at 2.358", "bader_charge_e": 0.0}]}, "notes_on_the_results": {"doubts": ["In HSE06 the DFT code warned of gap_may_close. That is a numerical caution on a cell with little or no gap, and not a finding."]}, "run_times": ["r²SCAN relaxation of the perfect crystal, in the DFT code (2 atoms): 6 s on 8 vCPUs (AMD EPYC).", "a search of paths of slip on the learned potential PET-MAD (8 atoms): 26 s on 16 vCPUs (AMD EPYC).", "r²SCAN single points of the perfect crystal, in the DFT code (14 atoms): 33 s on 8 vCPUs (AMD EPYC).", "r²SCAN relaxations and single points along a slip, in the DFT code, 3 runs (14 atoms): 28 to 442 s each on 16 vCPUs (AMD EPYC).", "HSE06 single points on r²SCAN's structures, in the DFT code (14 atoms): 13 s on one H200.", "PBEsol search for the perfect crystal's volume, in the DFT code (2 atoms): 4 s on 8 vCPUs (AMD EPYC).", "PBEsol single points on r²SCAN's structures, in the DFT code (14 atoms): 27 s on 16 vCPUs (AMD EPYC).", "LDA search for the perfect crystal's volume, in the DFT code (2 atoms): 4 s on 8 vCPUs (AMD EPYC).", "LDA single points on r²SCAN's structures, in the DFT code (14 atoms): 25 s on 16 vCPUs (AMD EPYC)."]}